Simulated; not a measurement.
{"formula": "BiSe2Br4", "space_group": "P-1", "property": "orbital make-up of the electronic states", "method": {"name": "r²SCAN+rVV10, with Löwdin's projections of the states", "program": "our DFT code", "known_error": "In our tests on 61 crystals, our DFT code and VASP agreed within 0.05 eV on a centre and 1 point on a share nine times in ten, but another choice of orbitals often changes a share by 10 to 60% of itself, and typically moves a centre by 0.1 eV, or by 0.3 for an early metal's d and 0.7 for a metal's p."}, "notes": ["Our DFT code projects the states on free atoms' orbitals, made orthogonal by Löwdin's method, and our own script averages over energy, so counts and shares are approximate.", "A shell's centre is the mean energy of the middle 80% of its filled states, over all its element's atoms, and its marks are the means around their 10% and 90% points. Its count includes its share of the bonds, so a formally empty shell has one too.", "Energies are from the valence-band top, and states are counted down to −17 eV. A shell may have gaps between its marks, so its centre is a mean and needn't be a level. Weight in a distant band can pull a mark far out, and the centre too.", "The shares of the highest filled and the lowest empty state are means over any states that are degenerate with them. Those within 0.3 eV can differ, since a flatter band nearby can outweigh that state.", "The rest of the states lies in shells that aren't named, such as most elements' outer s, or in no orbital, as between the atoms.", "These states are calculated without spin–orbit coupling, which would split Bi 6p, Br 4p and Se 4p."], "caution": "The crystal's structure or ground state is in some doubt; see the notes after the results.", "values": {"filled_shells": {"Bi 6s": {"electrons_per_atom": 2.0, "centre_eV": -9.51, "lower_mark_eV": -12.9, "upper_mark_eV": -2.8}, "Bi 6p": {"electrons_per_atom": 2.0, "centre_eV": null, "lower_mark_eV": null, "upper_mark_eV": -2.4}, "Se 4p": {"electrons_per_atom": 3.8, "centre_eV": null, "lower_mark_eV": null, "upper_mark_eV": -1.0}, "Br 4p": {"electrons_per_atom": 5.4, "centre_eV": -1.64, "lower_mark_eV": -3.5, "upper_mark_eV": -0.6}}, "shares_within_0.3_eV_of_the_valence_band_top_percent": {"Br 4p": 84, "Bi 6s": 11, "Se 4p": 4, "Bi 6p": 1, "the rest": 1}, "shares_within_0.3_eV_of_the_conduction_band_bottom_percent": {"Se 4p": 91, "Br 4p": 7, "Bi 6p": 1, "the rest": 1}, "shares_of_the_highest_filled_state_percent": {"Br 4p": 84, "Bi 6s": 12, "Se 4p": 3, "the rest": 1}, "shares_of_the_lowest_empty_state_percent": {"Se 4p": 92, "Br 4p": 4, "Bi 6p": 3, "the rest": 1}}, "structure": {"cell": {"a": 7.249, "b": 7.4, "c": 9.073, "alpha": 98.08, "beta": 100.26, "gamma": 97.34}, "sites": [["Bi", "2i", 0.2163, 0.4189, 0.3832], ["Se", "2i", 0.2959, 0.8611, 0.9639], ["Se", "2i", 0.4115, 0.121, 0.8736], ["Br", "2i", -0.034, 0.9443, 0.7399], ["Br", "2i", 0.1227, 0.4231, 0.6874], ["Br", "2i", 0.2963, 0.4945, 0.1077], ["Br", "2i", 0.463, 0.7643, 0.5272]], "relaxed_in": "r²SCAN+rVV10", "starting_structure": "a guess, made by putting other elements into another crystal's structure, and relaxing or resizing it with learned potentials"}, "ground_state": {"method": "r²SCAN+rVV10", "program": "our DFT code", "energy_above_hull_meV_per_atom": 7, "magnetic_order": "none"}, "notes_on_the_results": {"notes": ["Part of Bi 6p lies far down, among the s bands, which pull its lower mark down to −13.0 eV, and can pull its centre too, which comes out at −4.14 eV, so neither is given as a value.", "Part of Se 4p lies far down, among the s bands, which pull its lower mark down to −8.3 eV, and can pull its centre too, which comes out at −3.48 eV, so neither is given as a value.", "The remaining notes are on the crystal's structure and ground state.", "The crystal's relaxation moved far from the starting structure.", "Spin–orbit coupling narrows the gap in r²SCAN+rVV10 little, if at all. In our tests on such compounds of Pb, Bi or Po, that gap was typically 20 to 30% narrower than HSE06's, which may itself be too wide."]}, "run_times": {"this_property": ["Our DFT code, r²SCAN+rVV10 single point with density of states (14 atoms, 4×4×4 k-mesh, 448-point k-mesh for the density of states): 76 s on 16 vCPUs (Intel Xeon)."]}}